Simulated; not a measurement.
{"material": "amorphous Si₅₉Y₄₁ oxynitride with 8% N", "family": "silicate, aluminate and oxynitride glasses", "design": {"Al": 0, "Mg": 0, "Sr": 0, "La": 0, "Y": 41, "Sc": 0, "Ta": 0, "Ti": 0, "nitrogen": 8}, "nominal_atomic_percent": {"Si": 21.64, "Y": 15.04, "O": 58.25, "N": 5.07}, "method": "One small cell of this glass, which a learned potential quenched from the melt. r²SCAN in the DFT code relaxed the atoms without spin, in a cell whose volume the potential had set, and HSE06 was run on the result. A gap lies between a cell's highest filled and lowest empty levels at Γ, so tail and defect states count. The formation energy is from the elements' crystals and O₂ and N₂ molecules, with no correction. The quench is many orders of magnitude faster than any real melt's, and the glass has no hydrogen or pores, so a deposited film may be denser or lighter. This composition may crystallise, unmix or lose nitrogen when it is really melted.", "check_against_measurements": "None of these values has been checked against measurements.", "atoms_in_the_cell": {"N": 4, "O": 46, "Si": 17, "Y": 12}, "shows_crystalline_order": false, "formation_energy_ev_per_atom": -3.118, "r2scan_gap_ev": 3.973, "hse06_gap_ev": 4.918, "relaxation": {"converged": true, "steps": 7, "energy_change_ev": -0.122, "largest_force_left_ev_per_angstrom": 0.056}, "structure_from_the_learned_potential": {"cubic_cell_side_angstrom": 10.235, "positions_angstrom": {"N": [[2.957, 2.289, 8.356], [3.014, 8.79, 9.564], [9.582, 5.235, 7.262], [1.473, 4.579, 1.527]], "O": [[3.884, 10.057, 4.366], [3.943, 7.417, 4.176], [0.091, 0.182, 5.313], [1.171, 7.487, 7.783], [2.473, 4.952, 3.837], [3.626, 0.787, 0.586], [4.556, 8.909, 6.608], [5.124, 2.743, 4.819], [8.289, 6.426, 4.016], [8.443, 2.204, 5.304], [4.96, 8.746, 1.195], [1.502, 2.459, 3.024], [8.927, 7.854, 7.258], [6.803, 4.177, 3.429], [5.555, 5.562, 5.491], [7.108, 4.094, 7.049], [8.621, 0.641, 8.984], [4.69, 3.304, 2.177], [7.971, 0.012, 6.343], [0.487, 1.621, 10.191], [1.021, 4.311, 9.227], [6.182, 8.389, 4.747], [0.218, 8.734, 9.75], [10.168, 4.715, 3.846], [0.323, 6.96, 5.342], [6.465, 4.518, 0.393], [0.318, 7.178, 2.723], [4.621, 5.859, 1.8], [1.834, 0.2, 7.38], [0.409, 2.57, 7.339], [9.552, 5.948, 0.306], [8.5, 1.726, 1.287], [6.39, 1.502, 2.823], [1.93, 4.638, 6.776], [6.08, 9.308, 9.032], [6.394, 6.4, 7.903], [5.534, 2.056, 8.461], [8.512, 0.168, 3.49], [1.782, 6.65, 0.062], [7.253, 7.404, 0.341], [2.412, 2.078, 5.638], [4.044, 3.897, 10.066], [2.418, 9.052, 2.058], [8.559, 3.123, 9.248], [4.58, 4.408, 7.583], [7.393, 9.651, 1.298]], "Si": [[1.892, 1.818, 7.152], [6.337, 8.755, 0.305], [7.653, 0.751, 2.226], [5.032, 4.469, 1.057], [8.798, 0.635, 5.038], [4.56, 8.739, 4.953], [9.154, 1.815, 10.021], [1.314, 4.075, 3.087], [1.614, 7.967, 9.322], [5.764, 2.905, 3.369], [4.337, 3.144, 8.617], [0.814, 5.326, 0.238], [3.448, 9.432, 0.852], [0.655, 4.212, 7.618], [9.909, 6.404, 3.967], [5.901, 5.18, 7.0], [10.136, 6.796, 6.923]], "Y": [[3.501, 4.05, 5.488], [8.229, 4.306, 5.097], [6.741, 8.4, 6.964], [6.016, 6.479, 3.542], [2.676, 6.806, 2.454], [7.882, 5.284, 9.278], [1.956, 0.561, 4.077], [2.265, 2.524, 0.561], [9.234, 8.003, 1.123], [7.51, 1.972, 7.571], [10.019, 9.76, 7.692], [4.006, 0.062, 8.309]]}}, "structure_relaxed_by_dft": {"cubic_cell_side_angstrom": 10.235, "positions_angstrom": {"N": [[2.976, 2.284, 8.369], [3.038, 8.782, 9.543], [9.569, 5.247, 7.327], [1.478, 4.593, 1.547]], "O": [[3.884, 10.062, 4.352], [3.977, 7.423, 4.147], [0.076, 0.16, 5.314], [1.196, 7.48, 7.766], [2.438, 4.961, 3.866], [3.653, 0.758, 0.569], [4.583, 8.922, 6.585], [5.0, 2.715, 4.728], [8.267, 6.409, 4.061], [8.455, 2.191, 5.285], [4.986, 8.724, 1.157], [1.511, 2.47, 3.039], [8.947, 7.858, 7.227], [6.748, 4.126, 3.368], [5.606, 5.519, 5.461], [7.117, 4.07, 7.039], [8.681, 0.654, 9.018], [4.641, 3.273, 2.099], [7.966, 0.033, 6.378], [0.514, 1.636, 0.043], [1.014, 4.3, 9.259], [6.197, 8.407, 4.731], [0.257, 8.73, 9.735], [10.136, 4.701, 3.85], [0.33, 6.924, 5.352], [6.465, 4.535, 0.394], [0.287, 7.19, 2.752], [4.613, 5.846, 1.814], [1.814, 0.232, 7.394], [0.389, 2.575, 7.383], [9.556, 5.957, 0.315], [8.511, 1.719, 1.33], [6.336, 1.464, 2.797], [1.907, 4.642, 6.807], [6.102, 9.348, 9.008], [6.421, 6.397, 7.873], [5.548, 2.095, 8.501], [8.459, 0.145, 3.515], [1.779, 6.654, 0.078], [7.289, 7.43, 0.267], [2.377, 2.117, 5.672], [4.036, 3.967, 10.031], [2.459, 9.009, 2.047], [8.575, 3.125, 9.306], [4.599, 4.416, 7.552], [7.409, 9.643, 1.285]], "Si": [[1.872, 1.85, 7.187], [6.354, 8.768, 0.269], [7.627, 0.738, 2.234], [5.029, 4.474, 1.035], [8.787, 0.62, 5.053], [4.581, 8.758, 4.931], [9.189, 1.823, 10.073], [1.299, 4.077, 3.102], [1.649, 7.944, 9.299], [5.686, 2.87, 3.311], [4.341, 3.177, 8.611], [0.817, 5.328, 0.25], [3.465, 9.412, 0.841], [0.635, 4.217, 7.649], [9.884, 6.389, 3.986], [5.927, 5.169, 6.984], [10.144, 6.778, 6.936]], "Y": [[3.477, 4.078, 5.502], [8.146, 4.263, 5.025], [6.747, 8.404, 6.965], [6.006, 6.5, 3.53], [2.665, 6.781, 2.445], [7.902, 5.292, 9.274], [1.972, 0.606, 4.127], [2.316, 2.526, 0.572], [9.27, 8.023, 1.092], [7.523, 1.983, 7.64], [10.021, 9.752, 7.682], [3.996, 0.078, 8.303]]}}, "run_times": ["a learned potential's quench at 7 K/ps in LAMMPS, 4 melts to a run, 4 runs (398 atoms): 3,286 to 3,378 s each on 4 vCPUs (Intel Xeon).", "a learned potential's quench of 6 small cells in LAMMPS (79 atoms): 200 s on 4 vCPUs (AMD EPYC).", "r²SCAN relaxation, 6 runs (79 to 82 atoms): 21 to 116 s each on 16 vCPUs (AMD EPYC, Intel Xeon).", "r²SCAN single point, 6 runs (79 to 82 atoms): 7 to 14 s each on 16 vCPUs (AMD EPYC).", "HSE06 single point, 6 runs (79 to 82 atoms): 18 to 26 s each on 16 vCPUs (AMD EPYC, Intel Xeon)."]}